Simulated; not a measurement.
{"material": "Fd-3m Si(110) on P3₂21 SiO₂(10-10)", "family": "junctions of semiconductors and insulators", "design": {"substrate": "SiO2", "film": "Si", "fit": 1}, "method": "One abrupt interface between two stoichiometric slabs in vacuum, at 0 K, with the film strained to the substrate. Indices are on the axes of each space group's standard setting. Each crystal was relaxed beforehand in r²SCAN+rVV10 in VASP. The learned potential PET-MAD ranked its faces and endings, and with D3 chose the arrangement, and but for magnetic metals and some other magnets set the film's thinning and inner displacements and each slab's far face, which DFT holds as they are. r²SCAN+rVV10 in our DFT code (PAW, 480 eV, dipole correction) relaxed up to 6 Å on each side of the interface, and the same atoms of each slab alone, for up to three pairs of endings. The values are those of the pair whose joined cell has the lowest energy in that DFT, once their unlike far faces are allowed for. The joined cells have the same atoms, and what one far face costs more than another is taken from single points of the same method, on slabs as wide as one repeat of the ending, which have those far faces, as the potential relaxed them, under the same top. Band edges are those of the unstrained bulk crystals in HSE06, plus any spin–orbit shift, lined up by the atoms' potentials in each slab's middle, and followed to the interface along any field there. A bare slab's levels follow its field only until a band edge reaches the Fermi level, but the dipole follows it all the way, as the joined cell's levels do.", "check_against_measurements": {"summary": "The valence offsets were compared with published measurements on 103 pairs, whatever face was measured, and the conduction offsets on 40, many of them derived from measured gaps. They were 0.91 and 0.93 eV off (root mean square). Half of the valence offsets were within 0.38 eV, but 19 missed by over 1 eV, and the worst by 3.9 eV. Sorted afterwards, those with a face that is said to be made neutral by a partly filled plane, or with a warning of a field, did no better than predicting no change, and those with a gap of over 6 eV were about 1.2 eV off. The work and the dipole are unchecked. About a fifth of the library was added after this comparison: most of its magnets, ordered alloys and semimetals, every crystal of over 24 atoms, and those with Pr, Nd or a noble gas.", "properties": {"valence offset": {"bar": "missed, with a mean error in a change of 0.92 eV, against a bar of 0.35 and 1.76 for predicting no change", "least_change_taken_as_resolved": "0.95 eV"}, "conduction offset": {"bar": "missed, with a mean error in a change of 0.70 eV, against a bar of 0.35 and 1.42 for predicting no change", "least_change_taken_as_resolved": "0.95 eV"}}}, "known_limit": "Our DFT code often warns that a k-mesh, which is shifted off Γ, lacks the crystal's symmetry. For 107 bulk crystals with that warning, the HSE06 gaps were within 0.1 eV of VASP's. Its effect on the slabs is untested.", "warnings": ["Nothing tests how far the two crystals would react in time, or whether this interface could be grown. Other faces, endings or oxygen contents can give very different values."], "caution": "Some of these results are doubtful; see the notes after them.", "substrate": {"formula": "SiO2", "space_group": "P3_221", "lattice_lengths_A": [4.874, 4.874, 5.383], "face": "(10-10)", "cells_in_the_ending": 1, "outer_planes_before_relaxing": "O, Si at 0.6 Å, O at 1.1 Å, O at 1.7 Å", "on_the_relaxed_bare_face": "each element's outermost atom lies at a depth of 0.0 Å for O and 1.2 Å for Si", "hse06_gap_eV": 7.86, "r2scan_rvv10_gap_without_spin_orbit_coupling_eV": 6.59, "spin_orbit_coupling_included": false, "bare_ionisation_energy_eV": null, "bare_electron_affinity_eV": null}, "film": {"formula": "Si", "space_group": "Fd-3m", "lattice_lengths_A": [5.431, 5.431, 5.431], "face": "(110)", "cells_in_the_ending": 1, "outer_planes_before_relaxing": "Si₂, Si₂ at 1.9 Å", "note": "The lattice lengths are the unstrained crystal's, and the bare levels the strained film's.", "hse06_gap_eV": 1.12, "r2scan_rvv10_gap_without_spin_orbit_coupling_eV": 0.72, "spin_orbit_coupling_included": false, "bare_ionisation_energy_eV": 5.46, "bare_electron_affinity_eV": 4.35}, "fit": "4 cells of Si(110) on 3 of SiO₂(10-10), with [001] along [0001], in 78.7 Å² and 239 atoms; the film is strained by −0.9% and −4.8% in the plane and +1.5% along its normal", "values": {"valence_offset_eV": 4.18, "conduction_offset_eV": -2.57, "work_of_separation_J_per_m2": null, "shortest_distance_across_A": 1.66, "interface_dipole_eV": null, "alignment": "straddling (type I), with the lower conduction edge in Si and the higher valence edge in Si"}, "standard_errors": {}, "definitions": {"valence_offset_eV": "The film's valence edge less the substrate's.", "conduction_offset_eV": "The film's conduction edge less the substrate's.", "work_of_separation_J_per_m2": "The energy to part the interface into two relaxed slabs, with the film still strained.", "shortest_distance_across_A": "The shortest distance between an atom of the substrate and one of the film.", "interface_dipole_eV": "How far joining raises the film's levels against the substrate's, from where a common vacuum level puts them."}, "search": ["SiO₂ ends, before relaxing and in one cell of its face, in O, Si at 0.6 Å, O at 1.1 Å, O at 1.7 Å", "Si ends, before relaxing and in one cell of its face, in Si₂, Si₂ at 1.9 Å", "the far face of Si, away from the interface, is capped with hydrogen, which the count of atoms includes"], "other_endings": null, "bonding": "shortest distance across 1.66 Å (Si–O, the film's atom first); contacts within 1.17 times their covalent radii and 0.7 Å of both atoms' shortest: Si–O 3.8 per nm² at 1.66–1.68 Å, Si–Si 3.8 per nm² at 2.36–2.47 Å", "structure": {"cell_A": [[0.0, 5.383, 0.0], [-14.622, 0.0, 0.0], [0.0, 0.0, 57.6]], "symbols": "O O Si Si O O O Si O O O Si Si O O O Si O O O Si Si O O O Si O O O Si Si O O O Si O O O Si Si O O O Si O O O Si Si O O O Si O O O Si Si O O O Si O O O Si Si O O O Si O O O Si Si O O O Si O O O Si Si O O O Si O O O Si Si O O O Si O O O Si Si O O O Si O O O Si Si O O O Si O O O Si Si O O O Si O O O Si Si O O O Si O Si Si Si Si Si Si Si Si Si Si Si Si Si Si Si Si Si Si Si Si Si Si Si Si H H Si Si Si Si Si Si Si Si Si Si Si Si Si Si Si Si Si Si Si Si Si Si Si Si H H Si Si Si Si Si Si Si Si Si Si Si Si Si Si Si Si Si Si Si Si Si Si Si Si H H Si Si Si Si Si Si Si Si Si Si Si Si Si Si Si Si Si Si Si Si Si Si Si Si H H", "substrate_atoms": 135, "positions_from_the_learned_potential_A": [[-8.76, 3.95, 6.58], [-7.0, 0.76, 6.81], [-5.91, 1.58, 7.58], [-8.28, 5.16, 7.37], [-4.47, 1.03, 7.67], [-6.19, 2.8, 8.53], [-7.78, 4.86, 8.93], [-7.11, 3.59, 9.63], [-8.12, 2.47, 10.2], [-6.18, 4.16, 10.81], [-5.22, 1.18, 11.33], [-8.62, 1.8, 11.58], [-6.18, 0.0, 11.88], [-7.66, 0.6, 12.11], [-8.64, 2.98, 12.67], [-5.64, 4.78, 13.27], [-9.57, 3.59, 13.84], [-5.64, 2.4, 14.41], [-8.64, 4.19, 15.01], [-7.66, 1.19, 15.58], [-6.18, 1.79, 15.8], [-8.62, 0.0, 16.1], [-5.22, 0.6, 16.33], [-6.2, 2.98, 16.9], [-8.07, 4.78, 17.49], [-7.14, 3.59, 18.06], [-8.07, 2.4, 18.63], [-6.2, 4.19, 19.23], [-5.22, 1.19, 19.8], [-8.62, 1.79, 20.02], [-6.18, 0.0, 20.32], [-7.66, 0.6, 20.55], [-8.64, 2.98, 21.12], [-5.63, 4.81, 21.72], [-9.55, 3.62, 22.26], [-5.65, 2.47, 22.85], [-8.56, 4.27, 23.35], [-7.59, 1.25, 24.08], [-6.1, 1.84, 24.25], [-8.52, 0.01, 24.5], [-5.13, 0.64, 24.67], [-6.06, 2.98, 25.4], [-8.0, 4.69, 25.85], [-6.99, 3.63, 26.55], [-7.88, 2.4, 27.18], [-3.89, 3.95, 6.58], [-2.12, 0.76, 6.81], [-1.04, 1.58, 7.58], [-3.41, 5.16, 7.37], [-14.22, 1.03, 7.67], [-1.32, 2.8, 8.53], [-2.9, 4.86, 8.93], [-2.24, 3.59, 9.63], [-3.25, 2.47, 10.2], [-1.3, 4.16, 10.81], [-0.34, 1.18, 11.33], [-3.75, 1.8, 11.58], [-1.31, 0.0, 11.88], [-2.78, 0.6, 12.11], [-3.77, 2.98, 12.67], [-0.76, 4.78, 13.27], [-4.7, 3.59, 13.84], [-0.76, 2.4, 14.41], [-3.77, 4.19, 15.01], [-2.78, 1.19, 15.58], [-1.31, 1.79, 15.8], [-3.74, 0.0, 16.1], [-0.35, 0.6, 16.33], [-1.33, 2.98, 16.9], [-3.2, 4.78, 17.49], [-2.26, 3.59, 18.06], [-3.2, 2.4, 18.63], [-1.33, 4.19, 19.23], [-0.35, 1.19, 19.8], [-3.74, 1.79, 20.02], [-1.31, 0.0, 20.32], [-2.78, 0.6, 20.55], [-3.77, 2.98, 21.12], [-0.75, 4.76, 21.72], [-4.69, 3.62, 22.25], [-0.59, 2.52, 23.16], [-3.69, 4.21, 23.35], [-2.56, 1.03, 24.15], [-1.18, 1.79, 24.48], [-3.69, 5.31, 24.5], [-0.12, 0.68, 25.03], [-1.52, 2.88, 25.65], [-3.49, 4.53, 25.89], [-2.66, 3.39, 26.71], [-3.72, 2.19, 27.13], [-13.64, 3.95, 6.58], [-11.87, 0.76, 6.81], [-10.78, 1.58, 7.58], [-13.15, 5.16, 7.37], [-9.34, 1.03, 7.67], [-11.06, 2.8, 8.53], [-12.65, 4.86, 8.93], [-11.99, 3.59, 9.63], [-13.0, 2.47, 10.2], [-11.05, 4.16, 10.81], [-10.09, 1.18, 11.33], [-13.49, 1.8, 11.58], [-11.05, 0.0, 11.88], [-12.53, 0.6, 12.11], [-13.51, 2.98, 12.67], [-10.51, 4.78, 13.27], [-14.45, 3.59, 13.84], [-10.51, 2.4, 14.41], [-13.51, 4.19, 15.01], [-12.53, 1.19, 15.58], [-11.05, 1.79, 15.8], [-13.49, 0.0, 16.1], [-10.09, 0.6, 16.33], [-11.08, 2.98, 16.9], [-12.95, 4.78, 17.49], [-12.01, 3.59, 18.06], [-12.95, 2.4, 18.63], [-11.08, 4.19, 19.23], [-10.09, 1.19, 19.8], [-13.49, 1.79, 20.02], [-11.05, 0.0, 20.32], [-12.53, 0.6, 20.55], [-13.51, 2.98, 21.12], [-10.53, 4.78, 21.72], [-14.37, 3.65, 22.34], [-10.43, 2.41, 22.87], [-13.4, 4.39, 23.44], [-12.38, 1.35, 24.27], [-10.87, 1.89, 24.32], [-13.29, 0.06, 24.66], [-9.98, 0.62, 24.82], [-10.62, 3.14, 25.32], [-12.62, 4.72, 25.98], [-11.36, 3.85, 26.58], [-11.99, 2.59, 27.42], [-13.49, 3.86, 49.83], [-0.69, 2.47, 49.83], [-0.69, 1.17, 47.89], [-13.49, 5.15, 47.89], [-13.49, 3.86, 45.95], [-0.7, 2.46, 45.95], [-0.7, 1.16, 44.01], [-13.49, 5.15, 44.01], [-13.49, 3.86, 42.06], [-0.7, 2.46, 42.06], [-0.7, 1.16, 40.11], [-13.49, 5.15, 40.11], [-13.49, 3.86, 38.16], [-0.7, 2.46, 38.16], [-0.7, 1.16, 36.21], [-13.49, 5.15, 36.21], [-13.49, 3.86, 34.26], [-0.7, 2.46, 34.26], [-0.7, 1.14, 32.35], [-13.49, 5.15, 32.35], [-13.53, 3.84, 30.42], [-0.68, 2.34, 30.37], [-0.83, 1.29, 28.24], [-13.65, 0.17, 28.85], [-13.49, 4.76, 51.02], [-0.69, 1.57, 51.02], [-2.52, 3.86, 49.83], [-4.35, 2.47, 49.83], [-4.35, 1.17, 47.89], [-2.52, 5.15, 47.89], [-2.52, 3.86, 45.95], [-4.35, 2.46, 45.95], [-4.35, 1.16, 44.01], [-2.53, 5.15, 44.01], [-2.53, 3.86, 42.06], [-4.35, 2.46, 42.06], [-4.35, 1.16, 40.11], [-2.53, 5.15, 40.11], [-2.53, 3.86, 38.16], [-4.35, 2.46, 38.16], [-4.35, 1.16, 36.21], [-2.53, 5.15, 36.21], [-2.53, 3.86, 34.26], [-4.35, 2.46, 34.26], [-4.38, 1.15, 32.3], [-2.54, 5.14, 32.34], [-2.51, 3.75, 30.48], [-4.36, 2.37, 30.3], [-4.13, 1.06, 28.3], [-2.35, 4.92, 28.51], [-2.52, 4.76, 51.02], [-4.34, 1.57, 51.02], [-6.18, 3.86, 49.83], [-8.0, 2.47, 49.83], [-8.0, 1.17, 47.89], [-6.18, 5.15, 47.89], [-6.18, 3.86, 45.95], [-8.01, 2.46, 45.95], [-8.01, 1.16, 44.01], [-6.18, 5.15, 44.01], [-6.18, 3.86, 42.06], [-8.01, 2.46, 42.06], [-8.01, 1.16, 40.11], [-6.18, 5.15, 40.11], [-6.18, 3.86, 38.16], [-8.01, 2.46, 38.16], [-8.01, 1.16, 36.21], [-6.18, 5.15, 36.21], [-6.18, 3.86, 34.26], [-8.01, 2.46, 34.26], [-7.99, 1.21, 32.28], [-6.2, 5.12, 32.27], [-6.16, 3.86, 30.26], [-8.05, 2.48, 30.29], [-8.03, 1.18, 28.29], [-6.16, 5.11, 28.24], [-6.18, 4.76, 51.02], [-8.0, 1.57, 51.02], [-9.83, 3.86, 49.83], [-11.66, 2.47, 49.83], [-11.66, 1.17, 47.89], [-9.83, 5.15, 47.89], [-9.83, 3.86, 45.95], [-11.66, 2.46, 45.95], [-11.66, 1.16, 44.01], [-9.84, 5.15, 44.01], [-9.84, 3.86, 42.06], [-11.67, 2.46, 42.06], [-11.66, 1.16, 40.11], [-9.84, 5.15, 40.11], [-9.84, 3.86, 38.16], [-11.67, 2.46, 38.16], [-11.66, 1.16, 36.21], [-9.84, 5.15, 36.21], [-9.84, 3.86, 34.26], [-11.67, 2.46, 34.26], [-11.65, 1.16, 32.35], [-9.8, 5.18, 32.29], [-9.82, 4.0, 30.25], [-11.62, 2.58, 30.51], [-11.74, 1.41, 28.55], [-10.05, 5.22, 28.18], [-9.83, 4.76, 51.02], [-11.66, 1.57, 51.02]], "relaxed_positions_A": [[-8.76, 3.95, 6.58], [-7.0, 0.76, 6.81], [-5.91, 1.58, 7.58], [-8.28, 5.16, 7.37], [-4.47, 1.03, 7.67], [-6.19, 2.8, 8.53], [-7.78, 4.86, 8.93], [-7.11, 3.59, 9.63], [-8.12, 2.47, 10.2], [-6.18, 4.16, 10.81], [-5.22, 1.18, 11.33], [-8.62, 1.8, 11.58], [-6.18, 0.0, 11.88], [-7.66, 0.6, 12.11], [-8.64, 2.98, 12.67], [-5.64, 4.78, 13.27], [-9.57, 3.59, 13.84], [-5.64, 2.4, 14.41], [-8.64, 4.19, 15.01], [-7.66, 1.19, 15.58], [-6.18, 1.79, 15.8], [-8.62, 0.0, 16.1], [-5.22, 0.6, 16.33], [-6.2, 2.98, 16.9], [-8.07, 4.78, 17.49], [-7.14, 3.59, 18.06], [-8.07, 2.4, 18.63], [-6.2, 4.19, 19.23], [-5.22, 1.19, 19.8], [-8.62, 1.79, 20.02], [-6.18, 0.0, 20.32], [-7.66, 0.6, 20.55], [-8.64, 2.98, 21.12], [-5.63, 4.81, 21.72], [-9.55, 3.62, 22.27], [-5.66, 2.46, 22.83], [-8.56, 4.28, 23.35], [-7.61, 1.26, 24.08], [-6.11, 1.84, 24.25], [-8.53, 0.01, 24.51], [-5.15, 0.63, 24.66], [-6.06, 3.0, 25.38], [-8.01, 4.68, 25.85], [-6.98, 3.63, 26.56], [-7.88, 2.39, 27.16], [-3.89, 3.95, 6.58], [-2.12, 0.76, 6.81], [-1.04, 1.58, 7.58], [-3.41, 5.16, 7.37], [-14.22, 1.03, 7.67], [-1.32, 2.8, 8.53], [-2.9, 4.86, 8.93], [-2.24, 3.59, 9.63], [-3.25, 2.47, 10.2], [-1.3, 4.16, 10.81], [-0.34, 1.18, 11.33], [-3.75, 1.8, 11.58], [-1.31, 0.0, 11.88], [-2.78, 0.6, 12.11], [-3.77, 2.98, 12.67], [-0.76, 4.78, 13.27], [-4.7, 3.59, 13.84], [-0.76, 2.4, 14.41], [-3.77, 4.19, 15.01], [-2.78, 1.19, 15.58], [-1.31, 1.79, 15.8], [-3.74, 0.0, 16.1], [-0.35, 0.6, 16.33], [-1.33, 2.98, 16.9], [-3.2, 4.78, 17.49], [-2.26, 3.59, 18.06], [-3.2, 2.4, 18.63], [-1.33, 4.19, 19.23], [-0.35, 1.19, 19.8], [-3.74, 1.79, 20.02], [-1.31, 0.0, 20.32], [-2.78, 0.6, 20.55], [-3.77, 2.98, 21.12], [-0.74, 4.76, 21.71], [-4.7, 3.61, 22.26], [-0.61, 2.51, 23.14], [-3.69, 4.2, 23.35], [-2.58, 1.03, 24.14], [-1.2, 1.8, 24.47], [-3.71, 5.31, 24.51], [-0.14, 0.68, 25.0], [-1.53, 2.9, 25.62], [-3.5, 4.52, 25.89], [-2.66, 3.39, 26.71], [-3.7, 2.15, 27.11], [-13.64, 3.95, 6.58], [-11.87, 0.76, 6.81], [-10.78, 1.58, 7.58], [-13.15, 5.16, 7.37], [-9.34, 1.03, 7.67], [-11.06, 2.8, 8.53], [-12.65, 4.86, 8.93], [-11.99, 3.59, 9.63], [-13.0, 2.47, 10.2], [-11.05, 4.16, 10.81], [-10.09, 1.18, 11.33], [-13.49, 1.8, 11.58], [-11.05, 0.0, 11.88], [-12.53, 0.6, 12.11], [-13.51, 2.98, 12.67], [-10.51, 4.78, 13.27], [-14.45, 3.59, 13.84], [-10.51, 2.4, 14.41], [-13.51, 4.19, 15.01], [-12.53, 1.19, 15.58], [-11.05, 1.79, 15.8], [-13.49, 0.0, 16.1], [-10.09, 0.6, 16.33], [-11.08, 2.98, 16.9], [-12.95, 4.78, 17.49], [-12.01, 3.59, 18.06], [-12.95, 2.4, 18.63], [-11.08, 4.19, 19.23], [-10.09, 1.19, 19.8], [-13.49, 1.79, 20.02], [-11.05, 0.0, 20.32], [-12.53, 0.6, 20.55], [-13.51, 2.98, 21.12], [-10.53, 4.78, 21.72], [-14.37, 3.65, 22.35], [-10.43, 2.41, 22.87], [-13.4, 4.39, 23.43], [-12.4, 1.35, 24.25], [-10.88, 1.89, 24.33], [-13.3, 0.07, 24.66], [-10.0, 0.61, 24.81], [-10.64, 3.13, 25.34], [-12.63, 4.73, 25.97], [-11.38, 3.86, 26.6], [-12.03, 2.62, 27.45], [-13.43, 3.83, 49.83], [-0.64, 2.45, 49.83], [-0.64, 1.15, 47.89], [-13.43, 5.13, 47.89], [-13.43, 3.83, 45.95], [-0.64, 2.44, 45.95], [-0.64, 1.14, 44.01], [-13.44, 5.13, 44.01], [-13.44, 3.83, 42.06], [-0.64, 2.44, 42.06], [-0.64, 1.14, 40.11], [-13.44, 5.13, 40.11], [-13.44, 3.83, 38.16], [-0.64, 2.44, 38.16], [-0.64, 1.14, 36.21], [-13.44, 5.13, 36.21], [-13.44, 3.83, 34.27], [-0.64, 2.44, 34.27], [-0.66, 1.12, 32.34], [-13.46, 5.14, 32.36], [-13.49, 3.81, 30.43], [-0.6, 2.26, 30.32], [-0.8, 1.26, 28.13], [-13.65, 0.22, 28.98], [-13.43, 4.73, 51.02], [-0.63, 1.55, 51.02], [-2.46, 3.83, 49.83], [-4.29, 2.45, 49.83], [-4.29, 1.15, 47.89], [-2.47, 5.13, 47.89], [-2.47, 3.83, 45.95], [-4.3, 2.44, 45.95], [-4.3, 1.14, 44.01], [-2.47, 5.13, 44.01], [-2.47, 3.83, 42.06], [-4.3, 2.44, 42.06], [-4.3, 1.14, 40.11], [-2.47, 5.13, 40.11], [-2.47, 3.83, 38.16], [-4.3, 2.44, 38.16], [-4.3, 1.14, 36.21], [-2.47, 5.13, 36.21], [-2.47, 3.83, 34.27], [-4.3, 2.44, 34.27], [-4.32, 1.11, 32.3], [-2.48, 5.09, 32.32], [-2.44, 3.7, 30.44], [-4.31, 2.34, 30.3], [-4.12, 1.04, 28.3], [-2.33, 4.91, 28.49], [-2.46, 4.73, 51.02], [-4.29, 1.55, 51.02], [-6.12, 3.83, 49.83], [-7.95, 2.45, 49.83], [-7.95, 1.15, 47.89], [-6.12, 5.13, 47.89], [-6.12, 3.83, 45.95], [-7.95, 2.44, 45.95], [-7.95, 1.14, 44.01], [-6.13, 5.13, 44.01], [-6.13, 3.83, 42.06], [-7.95, 2.44, 42.06], [-7.95, 1.14, 40.11], [-6.13, 5.13, 40.11], [-6.13, 3.83, 38.16], [-7.95, 2.44, 38.16], [-7.95, 1.14, 36.21], [-6.13, 5.13, 36.21], [-6.13, 3.83, 34.27], [-7.95, 2.44, 34.27], [-7.94, 1.2, 32.28], [-6.15, 5.1, 32.26], [-6.11, 3.83, 30.25], [-8.01, 2.47, 30.28], [-8.03, 1.17, 28.29], [-6.14, 5.11, 28.23], [-6.12, 4.73, 51.02], [-7.94, 1.55, 51.02], [-9.78, 3.83, 49.83], [-11.6, 2.45, 49.83], [-11.6, 1.15, 47.89], [-9.78, 5.13, 47.89], [-9.78, 3.83, 45.95], [-11.61, 2.44, 45.95], [-11.61, 1.14, 44.01], [-9.78, 5.13, 44.01], [-9.78, 3.83, 42.06], [-11.61, 2.44, 42.06], [-11.61, 1.14, 40.11], [-9.78, 5.13, 40.11], [-9.78, 3.83, 38.16], [-11.61, 2.44, 38.16], [-11.61, 1.14, 36.21], [-9.78, 5.13, 36.21], [-9.78, 3.83, 34.27], [-11.61, 2.44, 34.27], [-11.6, 1.14, 32.35], [-9.74, 5.17, 32.3], [-9.77, 4.03, 30.26], [-11.54, 2.61, 30.55], [-11.75, 1.45, 28.61], [-10.08, 5.25, 28.17], [-9.78, 4.73, 51.02], [-11.6, 1.55, 51.02]], "largest_force_eV_per_A": 0.048}, "notes_on_the_results": {"warnings": ["Alone, the slab of Si has states deep in its gap, as a face that isn't fully reconstructed does. Its bare levels, the dipole and the work may therefore be far from a real surface's, and so may the line-up where the crystals hardly bond.", "Alone, the slab of SiO₂ has rearranged, moving an atom of Si by 1.7 Å. Its bare levels are that slab's, and the work is measured against it.", "The comparison with measurements ranked the pairs of endings by their works of separation less the learned potential's costs of cutting their faces, and wasn't repeated with this ranking."], "why_null": "Values of bare_ionisation_energy_eV, bare_electron_affinity_eV, work_of_separation_J_per_m2, interface_dipole_eV and other_endings that aren't known to be sound are left out."}, "run_times": ["structure search with the learned potential PET-MAD and D3 (239 atoms): 751 s on 16 vCPUs (AMD EPYC).", "r²SCAN+rVV10 potentials and edges of a bulk crystal in our DFT code, 2 runs (2 to 9 atoms): 5 to 8 s each on 16 vCPUs (AMD EPYC, Intel Xeon).", "HSE06 band edges of a bulk crystal in our DFT code, 2 runs (2 to 9 atoms): 6 to 16 s each on 16 vCPUs (AMD EPYC, Intel Xeon).", "r²SCAN+rVV10 relaxation of a slab in our DFT code, 5 runs (104 to 239 atoms): 134 to 875 s each on 16 vCPUs (AMD EPYC, Intel Xeon).", "r²SCAN+rVV10 single point of a slab in our DFT code, 5 runs (104 to 239 atoms): 55 to 211 s each on 16 vCPUs (AMD EPYC, Intel Xeon).", "r²SCAN+rVV10 single points of two or three slabs that differ in their far faces, for the ranking, in our DFT code (45 to 54 atoms): 67 s on 16 vCPUs (Intel Xeon).", "HSE06 band edges of SiO₂, at listed points and over the zone, in our DFT code (9 atoms): 8 s on 16 vCPUs (AMD EPYC).", "HSE06 band edges of Si, at listed points and over the zone, in our DFT code (2 atoms): 7 s on 16 vCPUs (AMD EPYC)."]}